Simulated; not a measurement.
{"formula": "Ca2AgIn5", "space_group": "Cmcm", "property": "plasma frequency and Fermi velocity", "method": {"name": "r²SCAN", "program": "The DFT code and BoltzTraP2 26.3.1", "known_error": "In our tests on 28 metals, its plasma frequencies missed the measured ones by 13% in the median and were mostly too high, most of all in the magnets Fe and FeSn, at 1.7 and 2.6 times the measured."}, "notes": ["BoltzTraP2 interpolated the bands from 4256 irreducible k-points. The sums over the Fermi surface are at 300 K, without spin–orbit coupling. The plasma frequency is Drude's, unscreened. All electrons are taken to have one mean free path λ, which isn't calculated. Correlations that make electrons heavier are left out."], "structure": {"cell": {"a": 4.579, "b": 18.208, "c": 10.193}, "sites": [["Ca", "4a", 0, 0, 0], ["Ca", "4c", 0, 0.1886, 0.25], ["Ag", "4c", 0, 0.547, 0.25], ["In", "4c", 0, 0.3995, 0.25], ["In", "8f", 0, 0.1987, 0.6031], ["In", "8f", 0, 0.3625, 0.5375]], "relaxed_in": "r²SCAN", "starting_structure": "a guess, made by putting other elements into a known structure and scaling its cell"}, "values": {"plasma_frequency_eV": 3.56, "rms_fermi_velocity_1e5_m_per_s": 5.84, "resistivity_times_mean_free_path_1e-16_ohm_m2": 24.6, "lowest_plasma_frequency_eV": 2.41, "highest_plasma_frequency_eV": 4.25, "resistivity_times_mean_free_path_along_best_axis_1e-16_ohm_m2": 18.3, "resistivity_times_mean_free_path_along_worst_axis_1e-16_ohm_m2": 46.6}, "ground_state": {"method": "r²SCAN", "program": "dft", "energy_above_hull_meV_per_atom": 94, "magnetic_order": "none"}, "notes_on_the_results": {"notes": ["The plasma frequency is 4.25 eV along a, 3.76 along c and 2.41 along b, with a root mean square of 3.56. On their own k-mesh, these sums have 0.38 states per eV and atom at the Fermi level.", "The resistivity times λ is 18.3 × 10⁻¹⁶ Ω m² along a, 22.0 along c and 46.6 along b, with a harmonic mean of 24.6."]}, "run_times": {"this_property": ["r²SCAN single point with band energies, 15 runs (16 atoms, 120 k-points): from 15 s (bands at 45 k-points) to 79 s (bands at 1,064 k-points) on 16 vCPUs, summing to 12 min.", "BoltzTraP2, band interpolation and Boltzmann transport, 5 runs (16 atoms, 9 bands): from 4 s (45 irreducible k-points) to 22 s (1,576 irreducible k-points) on 4 vCPUs (AMD EPYC), summing to 44 s.", "BoltzTraP2, band interpolation and Boltzmann transport (16 atoms, 9 bands, 4,256 irreducible k-points): 57 s on 32 vCPUs (Intel Xeon).", "Together these used 3.7 vCPU-hours."]}}